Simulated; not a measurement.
{"material": "I4/m Nb₅Te₄(100) on Fdd2 Au₂O₃(010)", "family": "metals on semiconductors and insulators", "design": {"substrate": "Au2O3", "film": "Nb5Te4", "fit": 1}, "method": "One abrupt interface between two stoichiometric slabs in vacuum, at 0 K, with the film strained to the substrate. Indices are on the axes of each space group's standard setting. Each crystal was relaxed beforehand in r²SCAN+rVV10 in VASP. The learned potential PET-MAD ranked its faces and endings, and with D3 chose the arrangement, and but for magnetic metals and some other magnets set the film's thinning and inner displacements and each slab's far face, which DFT holds as they are. r²SCAN+rVV10 in our DFT code (PAW, 480 eV, dipole correction) relaxed up to 6 Å on each side of the interface, and the same atoms of each slab alone, for up to three pairs of endings. The values are those of the pair with the highest work of separation less the cost of its two cuts, which is the potential's less what the bare slabs gain in DFT. Band edges are those of the unstrained bulk crystals in HSE06, plus any spin–orbit shift from r²SCAN in VASP, lined up by the atoms' potentials in each slab's middle, and followed to the interface along any field there.", "check_against_measurements": {"summary": "The barriers were compared with published measurements on 249 pairs, whatever face was measured and with a pair's two barriers related by its measured gap, and were 0.45 eV off for electrons and 0.53 for holes (root mean square), with the largest misses on wide gaps. Their differences between two substrates under one metal beat predicting none, though for electrons only narrowly without the gaps of over 5 eV, but those between two metals on one substrate didn't: they were 0.44 eV off against 0.38, though 70% of those measured at 0.2 eV or more had the right sign. The works were compared with those of 62 pairs, mostly from liquid drops on ceramics or glass and then raised by 28% (the median by which the solid metals' calculated surface energies exceed their liquids' measured surface tensions), and were 0.76 J/m² too high on average, most of all on nitrides, SiC and diamond, and their differences were worse than predicting none (1.04 against 0.54 J/m²). The dipole is unchecked. Where two metals' barriers were calculated to differ by 0.65 eV or more, the measured difference was typically a third of that, so a ranking of metals is the calculation's, and may not hold in real contacts. The 25 electron barriers that were calculated at 0.6 eV or less, with 1.5 eV or more for holes, were 0.5 eV too low on average. About a fifth of the library was added after this comparison: most of its magnets, ordered alloys and semimetals, every crystal of over 24 atoms, and those with Pr, Nd or a noble gas. Eleven electron barriers with those metals, seven of them Cr's, were then 0.77 eV off, or 0.43 without Cr on BN, which was 2.2 eV too low. Three more were stopped unfinished.", "properties": {"electron barrier": {"bar": "missed, with an error in a change of substrate of 0.63 eV, against a bar of 0.40 and 1.31 for predicting no change", "least_change_taken_as_resolved": "0.65 eV"}, "hole barrier": {"bar": "missed, with an error in a change of substrate of 0.80 eV, against a bar of 0.40 and 1.71 for predicting no change", "least_change_taken_as_resolved": "0.8 eV"}}, "failed": {"a barrier's change between two metals on one substrate": "an error of 0.44 eV, against a bar of 0.40 and 0.38 for predicting no change", "work of separation": "an error in a change of 1.04 J/m², against a bar of 0.45 and 0.54 for predicting no change"}}, "known_limit": "Against measurements of liquid metals on crystals with a gap, this method's works of separation did worse than predicting no change. They are those of ideal, clean faces, and can be many times the measured ones, above all on diamond, SiC and nitrides. Our DFT code often warns that a k-mesh, which is shifted off Γ, lacks the crystal's symmetry. For 107 bulk crystals with that warning, the HSE06 gaps were within 0.1 eV of VASP's. Its effect on the slabs is untested.", "warnings": ["Nothing tests how far the two crystals would react in time, or whether this interface could be grown. Other faces, endings or oxygen contents can give very different values."], "caution": "Some of these results are doubtful; see the notes after them.", "substrate": {"formula": "Au2O3", "space_group": "Fdd2", "lattice_lengths_A": [10.542, 12.862, 3.847], "face": "(010)", "cells_in_the_ending": 1, "outer_planes_before_relaxing": "O, Au at 0.5 Å, O at 1.1 Å, Au at 1.6 Å", "on_the_relaxed_bare_face": "each element's outermost atom lies at a depth of 0.0 Å for O and 0.5 Å for Au", "hse06_gap_eV": 2.5, "r2scan_rvv10_gap_without_spin_orbit_coupling_eV": 1.28, "spin_orbit_coupling_included": true, "bare_ionisation_energy_eV": 7.57, "bare_electron_affinity_eV": 5.06}, "film": {"formula": "Nb5Te4", "space_group": "I4/m", "lattice_lengths_A": [10.336, 10.336, 3.685], "face": "(100)", "cells_in_the_ending": 1, "outer_planes_before_relaxing": "Te, Nb at 1.0 Å, Nb at 1.7 Å, Te at 2.3 Å", "on_the_relaxed_bare_face": "each element's outermost atom lies at a depth of 0.0 Å for Te and 1.4 Å for Nb", "note": "The lattice lengths are the unstrained crystal's, and the bare levels the strained film's.", "bare_work_function_eV": 4.15}, "fit": "1 cell of Nb₅Te₄(100) on 2 of Au₂O₃(010), with [001] along [001], in 40.6 Å² and 97 atoms; the film is strained by +4.4% and +2.0% in the plane and −3.2% along its normal", "values": {"electron_barrier_eV": 1.33, "hole_barrier_eV": 1.18, "work_of_separation_J_per_m2": 2.29, "shortest_distance_across_A": 1.8, "interface_dipole_eV": -2.24}, "standard_errors": {}, "definitions": {"electron_barrier_eV": "The substrate's conduction edge less the Fermi level.", "hole_barrier_eV": "The Fermi level less the substrate's valence edge.", "work_of_separation_J_per_m2": "The energy to part the interface into two relaxed slabs, with the film still strained.", "shortest_distance_across_A": "The shortest distance between an atom of the substrate and one of the film.", "interface_dipole_eV": "How far joining raises the film's levels against the substrate's, from where a common vacuum level puts them."}, "search": ["the learned potential PET-MAD, with D3's dispersion, relaxed 32 placings, and has a work of separation of 2.61 J/m² for this one", "Au₂O₃ ends, before relaxing and in one cell of its face, in O, Au at 0.5 Å, O at 1.1 Å, Au at 1.6 Å", "Nb₅Te₄ ends, before relaxing and in one cell of its face, in Te, Nb at 1.0 Å, Nb at 1.7 Å, Te at 2.3 Å"], "other_endings": [], "bonding": "shortest distance across 1.80 Å (Nb–O, the film's atom first); contacts within 1.17 times their covalent radii and 0.7 Å of both atoms' shortest: Nb–O 4.9 per nm² at 1.80–1.81 Å, Te–O 2.5 per nm² at 2.27 Å, Te–Au 2.5 per nm² at 2.74 Å", "structure": {"cell_A": [[3.847, 0.0, 0.0], [0.0, 10.542, 0.0], [0.0, 0.0, 51.84]], "symbols": "O Au O Au O O Au O Au O O Au O Au O O Au O Au O O Au O Au O O Au O Au O O Au O Au O O Au O Au O O Au O Au O O Au O Au O O Au O Au O O Au O Au O O Au O Au O O Au O Au O Te Nb Nb Te Nb Te Nb Nb Te Te Nb Nb Te Nb Te Nb Nb Te Te Nb Nb Te Nb Te Nb Nb Te", "substrate_atoms": 70, "positions_from_the_learned_potential_A": [[3.02, 2.66, 6.68], [0.56, 1.39, 7.19], [1.92, 10.54, 7.46], [2.69, 3.85, 8.19], [1.33, 2.45, 8.82], [2.38, 5.09, 9.83], [1.88, 1.24, 10.31], [3.13, 2.63, 10.9], [1.9, 4.04, 11.48], [2.41, 0.19, 11.95], [1.44, 2.83, 13.05], [2.86, 1.4, 13.52], [0.26, 0.0, 14.11], [0.94, 3.87, 14.7], [3.37, 2.44, 15.17], [0.48, 5.08, 16.27], [3.83, 1.23, 16.74], [1.22, 2.64, 17.32], [3.83, 4.04, 17.91], [0.48, 0.19, 18.38], [3.37, 2.83, 19.48], [0.94, 1.4, 19.95], [2.18, 0.0, 20.54], [2.86, 3.87, 21.13], [1.44, 2.44, 21.6], [2.41, 5.08, 22.7], [1.88, 1.22, 23.18], [3.13, 2.62, 23.73], [1.87, 4.0, 24.29], [2.37, 0.21, 24.85], [1.15, 2.89, 25.84], [1.75, 1.04, 26.6], [2.49, 10.04, 27.56], [3.63, 4.19, 26.62], [0.97, 1.69, 28.34], [1.09, 7.93, 6.68], [2.49, 6.66, 7.19], [3.84, 5.27, 7.46], [0.76, 9.12, 8.19], [3.25, 7.72, 8.82], [0.46, 10.36, 9.83], [3.8, 6.51, 10.31], [1.21, 7.9, 10.9], [3.82, 9.31, 11.48], [0.48, 5.46, 11.95], [3.37, 8.1, 13.05], [0.94, 6.67, 13.52], [2.18, 5.27, 14.11], [2.86, 9.14, 14.7], [1.44, 7.71, 15.17], [2.41, 10.35, 16.27], [1.9, 6.51, 16.74], [3.15, 7.91, 17.32], [1.9, 9.31, 17.91], [2.41, 5.46, 18.38], [1.44, 8.1, 19.48], [2.86, 6.67, 19.95], [0.26, 5.27, 20.54], [0.94, 9.14, 21.13], [3.37, 7.71, 21.6], [0.48, 10.35, 22.7], [3.84, 6.52, 23.17], [1.22, 7.95, 23.74], [3.81, 9.31, 24.38], [0.61, 5.54, 24.81], [3.48, 8.16, 25.94], [1.17, 6.98, 26.41], [2.53, 5.78, 27.28], [1.52, 8.62, 28.45], [0.85, 7.17, 29.7], [2.71, 2.85, 45.16], [0.78, 4.5, 43.71], [0.78, 1.97, 43.16], [2.7, 6.45, 42.73], [2.71, 3.63, 41.88], [2.7, 0.67, 41.45], [0.78, 5.52, 40.78], [0.78, 2.46, 40.17], [0.78, 8.23, 39.92], [2.7, 4.26, 39.04], [2.7, 10.03, 38.81], [2.7, 7.03, 38.15], [0.78, 1.27, 37.61], [0.78, 8.89, 36.98], [0.78, 5.97, 36.34], [2.7, 0.21, 35.8], [2.7, 7.76, 35.14], [2.7, 2.93, 34.93], [0.78, 9.53, 34.03], [0.78, 4.68, 33.79], [0.79, 1.72, 33.14], [2.69, 6.53, 32.59], [2.68, 3.56, 32.04], [2.72, 0.68, 31.2], [0.75, 5.66, 30.7], [0.83, 2.42, 29.99], [2.68, 4.37, 29.16]], "relaxed_positions_A": [[3.02, 2.66, 6.68], [0.56, 1.39, 7.19], [1.92, 10.54, 7.46], [2.69, 3.85, 8.19], [1.33, 2.45, 8.82], [2.38, 5.09, 9.83], [1.88, 1.24, 10.31], [3.13, 2.63, 10.9], [1.9, 4.04, 11.48], [2.41, 0.19, 11.95], [1.44, 2.83, 13.05], [2.86, 1.4, 13.52], [0.26, 0.0, 14.11], [0.94, 3.87, 14.7], [3.37, 2.44, 15.17], [0.48, 5.08, 16.27], [3.83, 1.23, 16.74], [1.22, 2.64, 17.32], [3.83, 4.04, 17.91], [0.48, 0.19, 18.38], [3.37, 2.83, 19.48], [0.94, 1.4, 19.95], [2.18, 0.0, 20.54], [2.86, 3.87, 21.13], [1.44, 2.44, 21.6], [2.41, 5.08, 22.7], [1.88, 1.21, 23.16], [3.1, 2.61, 23.71], [1.85, 3.99, 24.28], [2.37, 0.2, 24.84], [1.09, 2.82, 25.78], [1.77, 1.05, 26.58], [2.55, 10.07, 27.54], [3.61, 4.12, 26.58], [1.01, 1.69, 28.34], [1.09, 7.93, 6.68], [2.49, 6.66, 7.19], [3.84, 5.27, 7.46], [0.76, 9.12, 8.19], [3.25, 7.72, 8.82], [0.46, 10.36, 9.83], [3.8, 6.51, 10.31], [1.21, 7.9, 10.9], [3.82, 9.31, 11.48], [0.48, 5.46, 11.95], [3.37, 8.1, 13.05], [0.94, 6.67, 13.52], [2.18, 5.27, 14.11], [2.86, 9.14, 14.7], [1.44, 7.71, 15.17], [2.41, 10.35, 16.27], [1.9, 6.51, 16.74], [3.15, 7.91, 17.32], [1.9, 9.31, 17.91], [2.41, 5.46, 18.38], [1.44, 8.1, 19.48], [2.86, 6.67, 19.95], [0.26, 5.27, 20.54], [0.94, 9.14, 21.13], [3.37, 7.71, 21.6], [0.48, 10.35, 22.7], [3.84, 6.52, 23.16], [1.21, 7.94, 23.73], [3.82, 9.3, 24.38], [0.6, 5.53, 24.79], [3.48, 8.12, 25.92], [1.14, 6.93, 26.39], [2.48, 5.7, 27.25], [1.56, 8.65, 28.37], [0.83, 7.25, 29.63], [2.72, 2.87, 45.2], [0.79, 4.52, 43.74], [0.79, 1.99, 43.19], [2.71, 6.47, 42.76], [2.72, 3.65, 41.91], [2.71, 0.69, 41.48], [0.79, 5.54, 40.81], [0.79, 2.48, 40.2], [0.79, 8.25, 39.95], [2.71, 4.28, 39.07], [2.71, 10.05, 38.84], [2.71, 7.05, 38.18], [0.79, 1.3, 37.64], [0.79, 8.91, 37.01], [0.79, 5.99, 36.37], [2.71, 0.23, 35.83], [2.71, 7.78, 35.17], [2.72, 2.95, 34.95], [0.79, 9.57, 34.04], [0.79, 4.77, 33.84], [0.8, 1.76, 33.16], [2.7, 6.57, 32.61], [2.69, 3.62, 32.07], [2.74, 0.76, 31.22], [0.75, 5.78, 30.67], [0.86, 2.49, 29.95], [2.69, 4.46, 29.14]], "largest_force_eV_per_A": 0.039}, "notes_on_the_results": {"warnings": ["Alone, the slab of Au₂O₃ has states deep in its gap, as a face that isn't fully reconstructed does. Its bare levels, the dipole and the work may therefore be far from a real surface's, and so may the line-up where the crystals hardly bond.", "The joined cell has rearranged, moving an atom of O in Au₂O₃ by 2.5 Å, and another search could end elsewhere.", "The crystals have begun to react or mix, and the values include that. These atoms have lost at least half of their shortest bonds to their own crystal, and are bonded to the other: 2 O of Au₂O₃ (from Au to Nb)."]}, "run_times": ["structure search with the learned potential PET-MAD and D3 (97 atoms): 305 s on 16 vCPUs (Intel Xeon).", "r²SCAN+rVV10 potentials and edges of a bulk crystal in our DFT code (10 atoms): 10 s on 16 vCPUs (AMD EPYC).", "HSE06 band edges of a bulk crystal in our DFT code (10 atoms): 13 s on 16 vCPUs (AMD EPYC).", "r²SCAN+rVV10 relaxation of a slab in our DFT code, 3 runs (27 to 97 atoms): 69 to 202 s each on 16 vCPUs (Intel Xeon).", "r²SCAN+rVV10 single point of a slab in our DFT code, 3 runs (27 to 97 atoms): 53 to 317 s each on 16 vCPUs (Intel Xeon)."]}